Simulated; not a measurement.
{"material": "Pnma Sb₂Se₃(100) on F-43m InAs(100)", "family": "junctions of semiconductors and insulators", "design": {"substrate": "InAs", "film": "Sb2Se3", "fit": 1}, "method": "One abrupt interface between two stoichiometric slabs in vacuum, at 0 K, with the film strained to the substrate. Indices are on the axes of each space group's standard setting. Each crystal was relaxed beforehand in r²SCAN+rVV10 in VASP. The learned potential PET-MAD ranked its faces and endings, and with D3 chose the arrangement, and but for magnetic metals and some other magnets set the film's thinning and inner displacements and each slab's far face, which DFT holds as they are. r²SCAN+rVV10 in our DFT code (PAW, 480 eV, dipole correction) relaxed up to 6 Å on each side of the interface, and the same atoms of each slab alone, for up to three pairs of endings. The values are those of the pair with the highest work of separation less the cost of its two cuts, which is the potential's less what the bare slabs gain in DFT. Band edges are those of the unstrained bulk crystals in HSE06, plus any spin–orbit shift from r²SCAN in VASP, lined up by the atoms' potentials in each slab's middle, and followed to the interface along any field there.", "check_against_measurements": {"summary": "The valence offsets were compared with published measurements on 103 pairs, whatever face was measured, and the conduction offsets on 40, many of them derived from measured gaps. They were 0.91 and 0.93 eV off (root mean square). Half of the valence offsets were within 0.38 eV, but 19 missed by over 1 eV, and the worst by 3.9 eV. Sorted afterwards, those with a face that is said to be made neutral by a partly filled plane, or with a warning of a field, did no better than predicting no change, and those with a gap of over 6 eV were about 1.2 eV off. The work and the dipole are unchecked. About a fifth of the library was added after this comparison: most of its magnets, ordered alloys and semimetals, every crystal of over 24 atoms, and those with Pr, Nd or a noble gas.", "properties": {"valence offset": {"bar": "missed, with a mean error in a change of 0.92 eV, against a bar of 0.35 and 1.76 for predicting no change", "least_change_taken_as_resolved": "0.95 eV"}, "conduction offset": {"bar": "missed, with a mean error in a change of 0.70 eV, against a bar of 0.35 and 1.42 for predicting no change", "least_change_taken_as_resolved": "0.95 eV"}}}, "known_limit": "Our DFT code often warns that a k-mesh, which is shifted off Γ, lacks the crystal's symmetry. For 107 bulk crystals with that warning, the HSE06 gaps were within 0.1 eV of VASP's. Its effect on the slabs is untested.", "warnings": ["Nothing tests how far the two crystals would react in time, or whether this interface could be grown. Other faces, endings or oxygen contents can give very different values."], "caution": "Some of these results are doubtful; see the notes after them.", "substrate": {"formula": "InAs", "space_group": "F-43m", "lattice_lengths_A": [6.088, 6.088, 6.088], "face": "(100)", "cells_in_the_ending": 2, "outer_planes_before_relaxing": "In, As₂ at 1.5 Å", "on_the_relaxed_bare_face": "each element's outermost atom lies at a depth of 0.0 Å for In and 0.2 Å for As", "hse06_gap_eV": 0.29, "r2scan_rvv10_gap_without_spin_orbit_coupling_eV": 0.12, "spin_orbit_coupling_included": true, "bare_ionisation_energy_eV": 4.78, "bare_electron_affinity_eV": 4.49}, "film": {"formula": "Sb2Se3", "space_group": "Pnma", "lattice_lengths_A": [11.993, 3.991, 11.636], "face": "(100)", "cells_in_the_ending": 1, "outer_planes_before_relaxing": "Se, SbSe at 0.9 Å, SbSe at 2.0 Å, SbSe at 3.0 Å", "on_the_relaxed_bare_face": "each element's outermost atom lies at a depth of 0.0 Å for Se and 0.8 Å for Sb", "note": "The lattice lengths are the unstrained crystal's, and the bare levels the strained film's.", "hse06_gap_eV": 1.34, "r2scan_rvv10_gap_without_spin_orbit_coupling_eV": 1.12, "spin_orbit_coupling_included": true, "bare_ionisation_energy_eV": 5.51, "bare_electron_affinity_eV": 4.17}, "fit": "3 cells of Sb₂Se₃(100) on 8 of InAs(100), with [010] along [001], in 148.2 Å² and 248 atoms; the film is strained by +4.6% and +1.7% in the plane and −2.3% along its normal", "values": {"valence_offset_eV": -1.08, "conduction_offset_eV": -0.03, "work_of_separation_J_per_m2": 0.29, "shortest_distance_across_A": 2.83, "interface_dipole_eV": -0.34, "alignment": "between types I and II, as the two conduction edges are nearly level"}, "standard_errors": {}, "definitions": {"valence_offset_eV": "The film's valence edge less the substrate's.", "conduction_offset_eV": "The film's conduction edge less the substrate's.", "work_of_separation_J_per_m2": "The energy to part the interface into two relaxed slabs, with the film still strained.", "shortest_distance_across_A": "The shortest distance between an atom of the substrate and one of the film.", "interface_dipole_eV": "How far joining raises the film's levels against the substrate's, from where a common vacuum level puts them."}, "search": ["the learned potential PET-MAD, with D3's dispersion, relaxed 32 placings of 2 pairs of endings, and has a work of separation of 0.31 J/m² for this one", "InAs(100) is made neutral by a partly filled outer plane, and ends, before relaxing and in 2 cells of its face, in In, As₂ at 1.5 Å", "Sb₂Se₃ ends, before relaxing and in one cell of its face, in Se, SbSe at 0.9 Å, SbSe at 2.0 Å, SbSe at 3.0 Å"], "other_endings": ["in the same DFT with InAs ending in As, In₂ at 1.5 Å, which ranks 0.04 J/m² behind: valence offset −0.67 eV, conduction offset +0.39 eV, dipole −0.37 eV and work of separation 0.53 J/m², with a bare ionisation energy of 5.22 eV for InAs and Se–As nearest across (its joined cell's furthest atom, of Se, moved 1.24 Å; less sure, for a field in a slab, a rearranged joined cell, a rearranged bare slab and the start of a reaction or of mixing)"], "bonding": "shortest distance across 2.83 Å (Se–In, the film's atom first); contacts within 1.17 times their covalent radii and 0.7 Å of both atoms' shortest: Se–In 2.0 per nm² at 2.83–2.98 Å", "structure": {"cell_A": [[8.609, 8.609, 0.0], [-8.609, 8.609, 0.0], [0.0, 0.0, 60.48]], "symbols": "In As As In In As As In In As As In In As As In In As As In In As As In In As As In In As As In In As As In In As As In In As As In In As As In In As As In In As As In In As As In In As As In In As As In In As As In In As As In In As As In In As As In In As As In In As As In In As As In In As As In In As As In In As As In In As As In In As As In In As As In In As As In In As As In Se Sb Se Se Sb Sb Se Se Sb Se Se Sb Se Se Sb Sb Se Se Sb Se Se Sb Se Se Sb Sb Se Se Sb Se Se Sb Se Se Sb Sb Se Se Sb Se Se Sb Se Se Sb Sb Se Se Sb Se Se Sb Se Se Sb Sb Se Se Sb Se Se Sb Se Se Sb Sb Se Se Sb Se Se Sb Se Se Sb Sb Se Se Sb Se Se Sb Se Se Sb Sb Se Se Sb Se Se Sb Se Se Sb Sb Se Se Sb Se Se Sb Se Se Sb Sb Se Se Sb Se Se Sb Se Se Sb Sb Se Se Sb Se", "substrate_atoms": 128, "positions_from_the_learned_potential_A": [[-4.3, 4.3, 6.98], [1.82, 4.31, 7.11], [-1.81, 4.31, 7.11], [-2.15, 6.46, 8.71], [-2.15, 2.15, 8.71], [-0.0, 2.15, 10.24], [0.0, 6.46, 10.24], [4.3, 4.3, 11.75], [-0.0, 4.3, 11.75], [2.15, 4.3, 13.28], [-2.15, 4.3, 13.28], [2.15, 2.15, 14.8], [-2.15, 2.15, 14.8], [-0.0, 2.15, 16.32], [0.0, 6.46, 16.32], [-4.3, 4.3, 17.84], [0.0, 4.3, 17.84], [2.15, 4.3, 19.36], [-2.15, 4.3, 19.36], [2.15, 2.15, 20.88], [2.15, 6.46, 20.88], [0.0, 2.15, 22.41], [0.0, 6.46, 22.41], [-4.3, 4.3, 23.93], [0.0, 4.3, 23.93], [2.16, 4.31, 25.46], [-2.15, 4.29, 25.38], [-2.21, 6.41, 26.9], [-2.09, 2.14, 26.89], [-0.05, 1.7, 28.54], [-0.05, 6.59, 28.39], [-0.17, 4.15, 29.29], [-8.6, 8.61, 6.98], [-2.49, 8.61, 7.11], [-6.11, 8.61, 7.11], [2.15, 2.16, 8.71], [-6.46, 6.46, 8.71], [-4.3, 6.45, 10.24], [-4.3, 10.77, 10.24], [-0.0, 8.61, 11.75], [-4.3, 8.61, 11.75], [-2.15, 8.61, 13.28], [-6.46, 8.61, 13.28], [-2.15, 6.46, 14.8], [-6.46, 6.46, 14.8], [-4.3, 6.46, 16.32], [-4.3, 10.76, 16.32], [-8.61, 8.61, 17.84], [-4.3, 8.61, 17.84], [-2.15, 8.61, 19.36], [-6.46, 8.61, 19.36], [-2.15, 6.46, 20.88], [-2.15, 10.76, 20.88], [-4.3, 6.46, 22.41], [-4.3, 10.76, 22.41], [-8.61, 8.61, 23.93], [-4.3, 8.61, 23.93], [-2.17, 8.63, 25.45], [-6.45, 8.63, 25.46], [2.08, 2.19, 27.03], [2.09, 15.07, 26.98], [-4.33, 6.15, 28.57], [-4.34, 11.14, 28.65], [-4.35, 8.65, 28.74], [0.01, 8.61, 6.98], [6.12, 8.61, 7.11], [2.5, 8.61, 7.11], [2.15, 10.77, 8.71], [2.15, 6.46, 8.71], [4.3, 6.45, 10.24], [4.3, 10.77, 10.24], [8.61, 8.61, 11.75], [4.3, 8.61, 11.75], [6.46, 8.61, 13.28], [2.15, 8.61, 13.28], [6.46, 6.46, 14.8], [2.15, 6.46, 14.8], [4.3, 6.46, 16.32], [4.3, 10.76, 16.32], [0.0, 8.61, 17.84], [4.3, 8.61, 17.84], [6.46, 8.61, 19.36], [2.15, 8.61, 19.36], [-2.15, 15.07, 20.88], [6.46, 10.76, 20.88], [4.3, 6.46, 22.41], [4.3, 10.76, 22.41], [0.0, 8.61, 23.93], [4.3, 8.61, 23.93], [6.46, 8.58, 25.41], [2.15, 8.55, 25.43], [2.19, 10.7, 26.92], [2.26, 6.44, 27.04], [4.38, 6.29, 28.67], [4.35, 11.21, 28.32], [4.47, 8.82, 29.2], [-4.3, 12.91, 6.98], [1.82, 12.92, 7.11], [-1.81, 12.92, 7.11], [6.46, 6.46, 8.71], [-2.15, 10.76, 8.71], [-0.0, 10.75, 10.24], [0.0, 15.07, 10.24], [4.3, 12.91, 11.75], [-0.0, 12.91, 11.75], [2.15, 12.91, 13.28], [-2.15, 12.91, 13.28], [2.15, 10.76, 14.8], [-2.15, 10.76, 14.8], [-0.0, 10.76, 16.32], [0.0, 15.07, 16.32], [-4.3, 12.91, 17.84], [0.0, 12.91, 17.84], [2.15, 12.91, 19.36], [-2.15, 12.91, 19.36], [2.15, 10.76, 20.88], [2.15, 15.07, 20.88], [-0.0, 10.76, 22.41], [0.0, 15.07, 22.41], [-4.3, 12.91, 23.93], [0.0, 12.91, 23.93], [2.13, 12.91, 25.44], [-2.14, 12.94, 25.47], [6.45, 6.5, 27.03], [-2.21, 10.79, 27.01], [0.01, 10.4, 28.56], [0.0, 15.4, 28.67], [-0.0, 12.9, 28.8], [0.02, 15.58, 53.5], [5.95, 6.77, 52.7], [0.77, 11.96, 52.74], [5.94, 9.66, 51.68], [1.33, 14.27, 51.54], [2.84, 9.89, 50.64], [-2.0, 14.73, 50.31], [3.25, 12.35, 49.59], [6.68, 8.89, 49.33], [3.96, 8.77, 48.54], [1.08, 14.51, 47.6], [0.94, 11.78, 46.85], [6.11, 6.62, 46.62], [3.75, 11.84, 45.84], [-0.09, 15.69, 45.53], [4.06, 8.68, 44.75], [0.22, 12.52, 44.47], [6.47, 9.13, 43.66], [3.02, 12.56, 43.46], [2.89, 9.86, 42.68], [0.02, 15.59, 41.74], [5.89, 6.82, 40.99], [0.73, 12.0, 40.77], [5.96, 9.65, 39.96], [1.2, 14.41, 39.67], [2.79, 9.94, 38.9], [-1.99, 14.71, 38.6], [3.25, 12.36, 37.81], [6.69, 8.92, 37.59], [3.96, 8.77, 36.83], [1.09, 14.49, 35.82], [0.95, 11.68, 35.1], [6.18, 6.59, 34.81], [3.86, 11.79, 34.0], [0.01, 15.6, 33.73], [4.27, 8.36, 33.2], [0.35, 12.45, 32.63], [6.35, 9.0, 31.63], [2.98, 12.47, 31.68], [2.77, 9.64, 31.25], [-2.85, 12.71, 53.5], [3.08, 3.9, 52.7], [-2.1, 9.09, 52.74], [3.07, 6.79, 51.68], [-1.54, 11.4, 51.54], [-0.03, 7.02, 50.64], [-4.87, 11.86, 50.31], [0.38, 9.48, 49.59], [3.81, 6.02, 49.33], [1.09, 5.9, 48.54], [-1.79, 11.64, 47.6], [-1.93, 8.91, 46.85], [3.24, 3.75, 46.62], [0.88, 8.97, 45.84], [-2.96, 12.82, 45.53], [1.19, 5.81, 44.75], [-2.65, 9.65, 44.47], [3.6, 6.26, 43.66], [0.15, 9.69, 43.46], [0.02, 6.99, 42.68], [-2.85, 12.72, 41.74], [3.02, 3.95, 40.99], [-2.14, 9.13, 40.77], [3.09, 6.78, 39.96], [-1.67, 11.54, 39.67], [-0.08, 7.07, 38.9], [-4.86, 11.84, 38.6], [0.38, 9.49, 37.81], [3.82, 6.05, 37.59], [1.09, 5.9, 36.83], [-1.69, 11.67, 35.83], [-1.9, 8.82, 35.14], [3.37, 3.56, 34.91], [0.79, 8.98, 34.24], [-2.94, 12.74, 33.74], [1.4, 5.6, 33.35], [-2.7, 9.62, 32.79], [3.62, 6.09, 32.0], [0.09, 9.58, 31.77], [0.15, 6.9, 31.35], [-5.72, 9.84, 53.5], [0.21, 1.03, 52.7], [-4.97, 6.22, 52.74], [0.2, 3.92, 51.68], [-4.41, 8.53, 51.54], [-2.9, 4.15, 50.64], [-7.74, 8.99, 50.31], [-2.48, 6.61, 49.59], [0.94, 3.15, 49.33], [-1.78, 3.03, 48.54], [-4.66, 8.77, 47.6], [-4.8, 6.04, 46.85], [0.37, 0.88, 46.62], [-1.99, 6.1, 45.84], [-5.83, 9.95, 45.53], [-1.68, 2.94, 44.75], [-5.52, 6.78, 44.47], [0.73, 3.39, 43.66], [-2.72, 6.82, 43.46], [-2.85, 4.12, 42.68], [-5.72, 9.85, 41.74], [0.15, 1.08, 40.99], [-5.01, 6.26, 40.77], [0.22, 3.91, 39.96], [-4.54, 8.67, 39.67], [-2.95, 4.2, 38.9], [-7.73, 8.97, 38.6], [-2.49, 6.62, 37.81], [0.95, 3.18, 37.59], [-1.78, 3.03, 36.83], [-4.71, 8.63, 35.88], [-4.77, 5.91, 35.08], [0.35, 0.83, 34.71], [-2.01, 6.09, 34.2], [-5.73, 9.76, 33.78], [-1.6, 2.77, 32.86], [-5.47, 6.63, 32.65], [0.88, 3.43, 31.84], [-2.61, 6.73, 31.76], [-2.66, 4.13, 30.87]], "relaxed_positions_A": [[-4.3, 4.3, 6.98], [1.82, 4.31, 7.11], [-1.81, 4.31, 7.11], [-2.15, 6.46, 8.71], [-2.15, 2.15, 8.71], [-0.0, 2.15, 10.24], [0.0, 6.46, 10.24], [4.3, 4.3, 11.75], [0.0, 4.3, 11.75], [2.15, 4.3, 13.28], [-2.15, 4.3, 13.28], [2.15, 2.15, 14.8], [-2.15, 2.15, 14.8], [0.0, 2.15, 16.32], [0.0, 6.46, 16.32], [-4.3, 4.3, 17.84], [0.0, 4.3, 17.84], [2.15, 4.3, 19.36], [-2.15, 4.3, 19.36], [2.15, 2.15, 20.88], [2.15, 6.46, 20.88], [0.0, 2.15, 22.41], [0.0, 6.46, 22.41], [-4.3, 4.3, 23.93], [0.0, 4.3, 23.93], [2.16, 4.3, 25.46], [-2.15, 4.27, 25.38], [-2.2, 6.41, 26.87], [-2.09, 2.14, 26.91], [-0.04, 1.72, 28.57], [-0.08, 6.63, 28.38], [-0.17, 4.19, 29.24], [-8.6, 8.61, 6.98], [-2.49, 8.61, 7.11], [-6.11, 8.61, 7.11], [2.15, 2.16, 8.71], [-6.46, 6.46, 8.71], [-4.3, 6.45, 10.24], [-4.3, 10.77, 10.24], [0.0, 8.61, 11.75], [-4.3, 8.61, 11.75], [-2.15, 8.61, 13.28], [-6.46, 8.61, 13.28], [-2.15, 6.46, 14.8], [-6.46, 6.46, 14.8], [-4.3, 6.46, 16.32], [-4.3, 10.76, 16.32], [-8.61, 8.61, 17.84], [-4.3, 8.61, 17.84], [-2.15, 8.61, 19.36], [-6.46, 8.61, 19.36], [-2.15, 6.46, 20.88], [-2.15, 10.76, 20.88], [-4.3, 6.46, 22.41], [-4.3, 10.76, 22.41], [-8.61, 8.61, 23.93], [-4.3, 8.61, 23.93], [-2.17, 8.63, 25.45], [-6.45, 8.63, 25.47], [2.1, 2.18, 27.03], [2.08, 15.07, 26.99], [-4.33, 6.16, 28.57], [-4.33, 11.14, 28.68], [-4.34, 8.65, 28.8], [0.01, 8.61, 6.98], [6.12, 8.61, 7.11], [2.5, 8.61, 7.11], [2.15, 10.77, 8.71], [2.15, 6.46, 8.71], [4.3, 6.45, 10.24], [4.3, 10.77, 10.24], [8.61, 8.61, 11.75], [4.3, 8.61, 11.75], [6.46, 8.61, 13.28], [2.15, 8.61, 13.28], [6.46, 6.46, 14.8], [2.15, 6.46, 14.8], [4.3, 6.46, 16.32], [4.3, 10.76, 16.32], [0.0, 8.61, 17.84], [4.3, 8.61, 17.84], [6.46, 8.61, 19.36], [2.15, 8.61, 19.36], [-2.15, 15.07, 20.88], [6.46, 10.76, 20.88], [4.3, 6.46, 22.41], [4.3, 10.76, 22.41], [0.0, 8.61, 23.93], [4.3, 8.61, 23.93], [6.46, 8.58, 25.43], [2.15, 8.56, 25.44], [2.19, 10.72, 26.92], [2.21, 6.43, 27.03], [4.35, 6.26, 28.67], [4.35, 11.2, 28.37], [4.4, 8.78, 29.09], [-4.3, 12.91, 6.98], [1.82, 12.92, 7.11], [-1.81, 12.92, 7.11], [6.46, 6.46, 8.71], [-2.15, 10.76, 8.71], [-0.0, 10.75, 10.24], [0.0, 15.07, 10.24], [4.3, 12.91, 11.75], [0.0, 12.91, 11.75], [2.15, 12.91, 13.28], [-2.15, 12.91, 13.28], [2.15, 10.76, 14.8], [-2.15, 10.76, 14.8], [0.0, 10.76, 16.32], [0.0, 15.07, 16.32], [-4.3, 12.91, 17.84], [0.0, 12.91, 17.84], [2.15, 12.91, 19.36], [-2.15, 12.91, 19.36], [2.15, 10.76, 20.88], [2.15, 15.07, 20.88], [0.0, 10.76, 22.41], [0.0, 15.07, 22.41], [-4.3, 12.91, 23.93], [0.0, 12.91, 23.93], [2.13, 12.92, 25.45], [-2.14, 12.93, 25.48], [6.44, 6.48, 27.03], [-2.22, 10.78, 27.01], [0.02, 10.4, 28.58], [-0.0, 15.38, 28.7], [0.02, 12.89, 28.86], [0.05, 15.57, 53.5], [5.98, 6.75, 52.7], [0.8, 11.95, 52.74], [5.97, 9.64, 51.69], [1.36, 14.26, 51.55], [2.87, 9.87, 50.64], [-1.97, 14.71, 50.31], [3.29, 12.33, 49.6], [6.71, 8.87, 49.34], [3.99, 8.75, 48.55], [1.11, 14.49, 47.61], [0.97, 11.77, 46.85], [6.15, 6.61, 46.63], [3.78, 11.82, 45.84], [-0.05, 15.67, 45.54], [4.09, 8.67, 44.75], [0.25, 12.5, 44.48], [6.5, 9.12, 43.67], [3.05, 12.54, 43.46], [2.92, 9.84, 42.69], [0.06, 15.57, 41.74], [5.92, 6.8, 40.99], [0.77, 11.99, 40.78], [5.99, 9.64, 39.97], [1.23, 14.39, 39.68], [2.82, 9.93, 38.9], [-1.96, 14.69, 38.61], [3.28, 12.35, 37.81], [6.72, 8.91, 37.59], [3.99, 8.75, 36.83], [1.09, 14.51, 35.83], [0.96, 11.7, 35.09], [6.17, 6.6, 34.83], [3.88, 11.79, 34.0], [-0.0, 15.63, 33.76], [4.29, 8.38, 33.21], [0.36, 12.45, 32.64], [6.39, 9.02, 31.66], [3.02, 12.49, 31.68], [2.78, 9.63, 31.25], [-2.82, 12.7, 53.5], [3.11, 3.88, 52.7], [-2.07, 9.08, 52.74], [3.1, 6.77, 51.69], [-1.51, 11.39, 51.55], [-0.0, 7.0, 50.64], [-4.84, 11.84, 50.31], [0.42, 9.46, 49.6], [3.84, 6.0, 49.34], [1.12, 5.88, 48.55], [-1.76, 11.62, 47.61], [-1.9, 8.9, 46.85], [3.28, 3.74, 46.63], [0.91, 8.95, 45.84], [-2.92, 12.8, 45.54], [1.22, 5.8, 44.75], [-2.62, 9.63, 44.48], [3.63, 6.25, 43.67], [0.18, 9.67, 43.46], [0.05, 6.97, 42.69], [-2.81, 12.7, 41.74], [3.05, 3.93, 40.99], [-2.1, 9.12, 40.78], [3.12, 6.77, 39.97], [-1.64, 11.52, 39.68], [-0.05, 7.06, 38.9], [-4.83, 11.82, 38.61], [0.41, 9.48, 37.81], [3.85, 6.04, 37.59], [1.12, 5.88, 36.83], [-1.67, 11.7, 35.85], [-1.9, 8.86, 35.14], [3.39, 3.55, 34.94], [0.8, 8.99, 34.28], [-2.94, 12.73, 33.73], [1.35, 5.62, 33.42], [-2.74, 9.67, 32.82], [3.61, 6.1, 32.07], [0.14, 9.55, 31.77], [0.23, 6.86, 31.36], [-5.69, 9.83, 53.5], [0.24, 1.01, 52.7], [-4.94, 6.21, 52.74], [0.23, 3.9, 51.69], [-4.38, 8.52, 51.55], [-2.87, 4.14, 50.64], [-7.71, 8.97, 50.31], [-2.45, 6.59, 49.6], [0.97, 3.13, 49.34], [-1.75, 3.01, 48.55], [-4.63, 8.76, 47.61], [-4.77, 6.03, 46.85], [0.41, 0.87, 46.63], [-1.96, 6.08, 45.84], [-5.79, 9.93, 45.54], [-1.65, 2.93, 44.75], [-5.49, 6.76, 44.48], [0.76, 3.38, 43.67], [-2.69, 6.8, 43.46], [-2.82, 4.1, 42.69], [-5.68, 9.83, 41.74], [0.18, 1.06, 40.99], [-4.97, 6.25, 40.78], [0.25, 3.9, 39.97], [-4.51, 8.65, 39.68], [-2.92, 4.19, 38.9], [-7.7, 8.95, 38.61], [-2.46, 6.61, 37.81], [0.98, 3.17, 37.59], [-1.75, 3.01, 36.83], [-4.73, 8.63, 35.9], [-4.77, 5.93, 35.07], [0.34, 0.85, 34.74], [-1.98, 6.1, 34.22], [-5.7, 9.78, 33.79], [-1.58, 2.75, 32.91], [-5.44, 6.63, 32.65], [0.86, 3.44, 31.87], [-2.51, 6.69, 31.75], [-2.65, 4.13, 30.89]], "largest_force_eV_per_A": 0.07}, "notes_on_the_results": {"warnings": ["InAs's bare levels, and so the dipole, are those of its partly filled plane, and may be far from a real surface's. So may the line-up, where the crystals hardly bond.", "r²SCAN all but closes InAs's gap, so its edges are less sure.", "The joined cell has rearranged, moving an atom of In in InAs by 1.2 Å, and another search could end elsewhere.", "Alone, the slab of InAs has rearranged, moving an atom of In by 1.2 Å, much as in the joined cell. Its bare levels are that slab's, and the work is measured against it."]}, "run_times": ["structure search with the learned potential PET-MAD and D3 (248 atoms): 514 s on 16 vCPUs (AMD EPYC).", "r²SCAN+rVV10 potentials and edges of a bulk crystal in our DFT code, 2 runs (2 to 20 atoms): 4 to 27 s each on 16 vCPUs (AMD EPYC).", "HSE06 band edges of a bulk crystal in our DFT code, 2 runs (2 to 20 atoms): 6 to 43 s each on 16 vCPUs (AMD EPYC).", "r²SCAN+rVV10 relaxation of a slab in our DFT code, 2 runs (248 atoms): 567 to 1,064 s each on 60 vCPUs (Intel Xeon).", "r²SCAN+rVV10 single point of a slab in our DFT code, 2 runs (248 atoms): 273 to 310 s each on 60 vCPUs (Intel Xeon).", "r²SCAN+rVV10 relaxation of a slab in our DFT code, 3 runs (120 to 128 atoms): 151 to 542 s each on 16 vCPUs (AMD EPYC).", "r²SCAN+rVV10 single point of a slab in our DFT code, 3 runs (120 to 128 atoms): 66 to 202 s each on 16 vCPUs (AMD EPYC, Intel Xeon).", "r²SCAN+rVV10 relaxation of a slab in our DFT code, with no result as it stopped with an error, 4 runs: 297 to 504 s each on 16 vCPUs (AMD EPYC, Intel Xeon).", "r²SCAN+rVV10 single point of a slab in our DFT code, with no result as it stopped with an error, 4 runs: 362 to 427 s each on 16 vCPUs (AMD EPYC, Intel Xeon)."]}